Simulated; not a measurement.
{"material": "amorphous Al₅₉Sc₂₇Ti₉Si₅ oxide", "family": "silicate, aluminate and oxynitride glasses", "design": {"Al": 59, "Mg": 0, "Sr": 0, "La": 0, "Y": 0, "Sc": 27, "Ta": 0, "Ti": 9, "nitrogen": 0}, "nominal_atomic_percent": {"Al": 22.96, "Sc": 10.51, "Ti": 3.5, "Si": 1.95, "O": 61.09}, "method": "One small cell of this glass, which a learned potential quenched from the melt. r²SCAN in the DFT code relaxed the atoms without spin, in a cell whose volume the potential had set, and HSE06 was run on the result. A gap lies between a cell's highest filled and lowest empty levels at Γ, so tail and defect states count. The formation energy is from the elements' crystals and O₂ and N₂ molecules, with no correction. The quench is many orders of magnitude faster than any real melt's, and the glass has no hydrogen or pores, so a deposited film may be denser or lighter. This composition may crystallise or unmix when it is really melted.", "check_against_measurements": "None of these values has been checked against measurements.", "atoms_in_the_cell": {"Al": 19, "O": 50, "Sc": 9, "Si": 1, "Ti": 3}, "shows_crystalline_order": false, "formation_energy_ev_per_atom": -3.28, "r2scan_gap_ev": 3.23, "hse06_gap_ev": 4.524, "relaxation": {"converged": true, "steps": 7, "energy_change_ev": -0.124, "largest_force_left_ev_per_angstrom": 0.064}, "structure_from_the_learned_potential": {"cubic_cell_side_angstrom": 9.878, "positions_angstrom": {"Al": [[8.226, 3.049, 0.561], [1.216, 9.349, 2.411], [8.487, 1.951, 7.183], [0.884, 8.148, 5.302], [4.816, 7.86, 5.244], [7.151, 4.416, 5.849], [0.833, 3.414, 1.652], [7.78, 5.868, 8.981], [2.174, 3.306, 4.233], [5.662, 8.305, 0.112], [8.307, 0.874, 2.066], [1.622, 1.065, 6.52], [3.187, 0.35, 4.7], [4.973, 3.902, 3.548], [6.167, 9.803, 7.414], [8.917, 0.188, 5.052], [5.49, 6.929, 2.704], [2.623, 6.212, 7.543], [5.168, 6.746, 7.714]], "O": [[8.823, 7.029, 0.081], [2.085, 1.597, 8.063], [2.618, 1.95, 5.307], [1.784, 7.706, 1.978], [1.103, 6.647, 4.306], [6.26, 6.677, 9.193], [2.129, 9.363, 5.863], [8.419, 3.598, 6.697], [4.64, 9.831, 0.818], [1.871, 4.577, 7.266], [7.842, 0.801, 3.754], [2.796, 0.031, 3.091], [3.878, 6.86, 6.423], [6.723, 9.48, 9.075], [4.358, 2.989, 0.298], [1.854, 0.172, 0.834], [7.081, 1.851, 1.251], [8.359, 5.41, 4.907], [4.756, 2.151, 3.203], [1.138, 7.02, 6.733], [4.812, 9.71, 5.055], [5.614, 5.105, 2.426], [8.689, 2.087, 8.903], [7.38, 0.794, 6.316], [1.355, 5.085, 2.234], [0.606, 4.019, 4.579], [5.258, 1.399, 7.744], [1.833, 7.004, 9.066], [9.035, 8.464, 5.835], [4.465, 7.025, 1.173], [9.102, 9.229, 1.576], [8.818, 6.228, 7.608], [9.604, 1.888, 1.429], [0.364, 9.412, 3.966], [7.237, 4.359, 9.713], [8.984, 4.147, 1.906], [4.024, 5.331, 8.544], [6.124, 3.465, 4.851], [6.273, 7.308, 4.288], [1.985, 2.559, 2.666], [6.041, 8.177, 6.71], [1.404, 3.236, 0.024], [3.397, 4.559, 4.0], [4.349, 8.136, 8.706], [6.753, 7.93, 1.613], [3.944, 7.304, 3.727], [6.388, 5.639, 6.809], [8.834, 6.866, 2.734], [9.808, 1.296, 6.174], [0.227, 9.322, 8.459]], "Sc": [[2.89, 3.374, 8.627], [0.17, 4.973, 6.331], [5.21, 5.002, 0.347], [6.085, 1.396, 4.608], [7.57, 7.134, 5.79], [5.691, 1.371, 9.682], [0.644, 1.21, 9.477], [2.996, 8.288, 0.333], [3.436, 1.428, 1.769]], "Si": [[8.387, 7.758, 1.492]], "Ti": [[9.529, 5.276, 3.308], [2.426, 6.383, 3.1], [0.229, 7.584, 8.363]]}}, "structure_relaxed_by_dft": {"cubic_cell_side_angstrom": 9.878, "positions_angstrom": {"Al": [[8.224, 3.028, 0.552], [1.248, 9.347, 2.422], [8.481, 1.933, 7.181], [0.874, 8.165, 5.332], [4.822, 7.857, 5.238], [7.147, 4.419, 5.846], [0.845, 3.411, 1.667], [7.782, 5.871, 8.988], [2.18, 3.318, 4.243], [5.671, 8.295, 0.092], [8.305, 0.883, 2.057], [1.634, 1.067, 6.538], [3.196, 0.358, 4.711], [4.971, 3.908, 3.562], [6.164, 9.802, 7.399], [8.912, 0.196, 5.048], [5.473, 6.926, 2.701], [2.617, 6.187, 7.522], [5.153, 6.733, 7.713]], "O": [[8.819, 7.037, 0.084], [2.089, 1.6, 8.088], [2.62, 1.949, 5.315], [1.804, 7.715, 1.953], [1.128, 6.702, 4.29], [6.251, 6.656, 9.193], [2.14, 9.368, 5.875], [8.388, 3.586, 6.715], [4.614, 9.831, 0.79], [1.864, 4.555, 7.264], [7.835, 0.814, 3.748], [2.833, 0.02, 3.101], [3.872, 6.854, 6.416], [6.699, 9.483, 9.064], [4.338, 2.997, 0.291], [1.854, 0.197, 0.857], [7.078, 1.843, 1.237], [8.361, 5.421, 4.917], [4.762, 2.147, 3.221], [1.116, 6.991, 6.724], [4.823, 9.723, 5.069], [5.607, 5.103, 2.426], [8.688, 2.059, 8.9], [7.395, 0.777, 6.298], [1.328, 5.083, 2.273], [0.611, 4.034, 4.605], [5.289, 1.407, 7.734], [1.842, 6.978, 9.054], [9.029, 8.472, 5.822], [4.461, 7.007, 1.161], [9.09, 9.236, 1.572], [8.811, 6.219, 7.62], [9.601, 1.907, 1.423], [0.381, 9.446, 3.967], [7.263, 4.357, 9.717], [8.976, 4.138, 1.953], [4.014, 5.327, 8.542], [6.135, 3.452, 4.848], [6.283, 7.328, 4.27], [2.002, 2.568, 2.67], [6.036, 8.169, 6.712], [1.377, 3.259, 0.019], [3.4, 4.565, 4.001], [4.34, 8.13, 8.697], [6.749, 7.933, 1.608], [3.942, 7.312, 3.722], [6.362, 5.638, 6.778], [8.835, 6.859, 2.721], [9.822, 1.304, 6.176], [0.266, 9.293, 8.448]], "Sc": [[2.882, 3.394, 8.648], [0.141, 4.932, 6.359], [5.208, 5.012, 0.35], [6.079, 1.406, 4.597], [7.564, 7.13, 5.79], [5.676, 1.372, 9.655], [0.651, 1.201, 9.48], [3.011, 8.309, 0.296], [3.451, 1.413, 1.782]], "Si": [[8.379, 7.768, 1.49]], "Ti": [[9.534, 5.277, 3.295], [2.423, 6.407, 3.099], [0.246, 7.558, 8.392]]}}, "run_times": ["a learned potential's quench at 7 K/ps in LAMMPS, 4 melts to a run, 4 runs (401 atoms): 2,865 to 3,291 s each on 4 vCPUs (Intel Xeon).", "a learned potential's quench of 6 small cells in LAMMPS (80 atoms): 215 s on 4 vCPUs (Intel Xeon).", "r²SCAN relaxation, 6 runs (80 to 82 atoms): 29 to 76 s each on 16 vCPUs (AMD EPYC, Intel Xeon).", "r²SCAN single point, 6 runs (80 to 82 atoms): 7 to 15 s each on 16 vCPUs (AMD EPYC, Intel Xeon).", "HSE06 single point, 6 runs (80 to 82 atoms): 12 to 26 s each on 16 vCPUs (AMD EPYC)."]}